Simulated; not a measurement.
{"formula": "Fr3H2Br", "space_group": "P-3m1", "property": "band gap", "method": {"name": "HSE06, without phonons or spin–orbit coupling, but for the values that name the coupling", "program": "dft", "known_error": "In our tests on 150 semiconductors to which it gave 1 to 4 eV, HSE06 missed the measured gap by 0.3 eV on average, and was up to about 1 eV too narrow in ionic ones."}, "notes": ["The change that spin–orbit coupling makes to the gap is from HSE06 made self-consistent with it.", "The remaining notes are on the crystal's structure and ground state.", "Nearly all the compounds of Fr from which the hull is built are copies of like elements' compounds, so a missing competing phase is likelier than usual."], "structure": {"cell": {"a": 4.735, "c": 11.801}, "sites": [["Fr", "1a", 0, 0, 0], ["Fr", "2d", "1/3", "2/3", 0.2984], ["H", "2d", "1/3", "2/3", 0.8504], ["Br", "1b", 0, 0, 0.5]], "relaxed_in": "r²SCAN+rVV10", "starting_structure": "a guess, made by putting other elements into another crystal's structure, with its cell estimated from like compounds, by learned potentials and a fit to DFT's volumes"}, "values": {"band_gap_eV": 3.27, "gap_type": "indirect", "valence_top_at": "M", "conduction_bottom_at": "Γ", "least_direct_gap_eV": 3.38, "least_direct_gap_at": "Γ", "band_gap_with_spin_orbit_eV": 3.23, "least_direct_gap_with_spin_orbit_eV": 3.35}, "ground_state": {"method": "r²SCAN+rVV10", "program": "dft", "energy_above_hull_meV_per_atom": 30, "band_gap_eV": 2.62, "band_gap_with_spin_orbit_eV": 2.6, "magnetic_order": "none"}, "run_times": {"this_property": ["HSE06 single point with band energies (6 atoms, 50 k-points, bands at 4 k-points): 16 s on 16 vCPUs (Intel Xeon).", "HSE06 single point (6 atoms, 36 k-points): 7 s on 16 vCPUs (Intel Xeon).", "HSE06+SOC single point (6 atoms, 36 k-points): 2.6 min on 32 vCPUs (Intel Xeon).", "Together these used 89 vCPU-minutes."]}}